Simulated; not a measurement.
{"material": "Fm-3m TaC(100) on Aea2 Si₂CN₄(100)", "family": "metals on semiconductors and insulators", "design": {"substrate": "Si2CN4", "film": "TaC", "fit": 1}, "method": "One abrupt interface between two stoichiometric slabs in vacuum, at 0 K, with the film strained to the substrate. Indices are on the axes of each space group's standard setting. Each crystal was relaxed beforehand in r²SCAN+rVV10 in VASP. The learned potential PET-MAD ranked its faces and endings, and with D3 chose the arrangement, and but for magnetic metals and some other magnets set the film's thinning and inner displacements and each slab's far face, which DFT holds as they are. r²SCAN+rVV10 in our DFT code (PAW, 480 eV, dipole correction) relaxed up to 6 Å on each side of the interface, and the same atoms of each slab alone, for up to three pairs of endings. The values are those of the pair with the highest work of separation less the cost of its two cuts, which is the potential's less what the bare slabs gain in DFT. Band edges are those of the unstrained bulk crystals in HSE06, plus any spin–orbit shift from r²SCAN in VASP, lined up by the atoms' potentials in each slab's middle, and followed to the interface along any field there.", "check_against_measurements": {"summary": "The barriers were compared with published measurements on 249 pairs, whatever face was measured and with a pair's two barriers related by its measured gap, and were 0.45 eV off for electrons and 0.53 for holes (root mean square), with the largest misses on wide gaps. Their differences between two substrates under one metal beat predicting none, though for electrons only narrowly without the gaps of over 5 eV, but those between two metals on one substrate didn't: they were 0.44 eV off against 0.38, though 70% of those measured at 0.2 eV or more had the right sign. The works were compared with those of 62 pairs, mostly from liquid drops on ceramics or glass and then raised by 28% (the median by which the solid metals' calculated surface energies exceed their liquids' measured surface tensions), and were 0.76 J/m² too high on average, most of all on nitrides, SiC and diamond, and their differences were worse than predicting none (1.04 against 0.54 J/m²). The dipole is unchecked. Where two metals' barriers were calculated to differ by 0.65 eV or more, the measured difference was typically a third of that, so a ranking of metals is the calculation's, and may not hold in real contacts. The 25 electron barriers that were calculated at 0.6 eV or less, with 1.5 eV or more for holes, were 0.5 eV too low on average. About a fifth of the library was added after this comparison: most of its magnets, ordered alloys and semimetals, every crystal of over 24 atoms, and those with Pr, Nd or a noble gas. Eleven electron barriers with those metals, seven of them Cr's, were then 0.77 eV off, or 0.43 without Cr on BN, which was 2.2 eV too low. Three more were stopped unfinished.", "properties": {"electron barrier": {"bar": "missed, with an error in a change of substrate of 0.63 eV, against a bar of 0.40 and 1.31 for predicting no change", "least_change_taken_as_resolved": "0.65 eV"}, "hole barrier": {"bar": "missed, with an error in a change of substrate of 0.80 eV, against a bar of 0.40 and 1.71 for predicting no change", "least_change_taken_as_resolved": "0.8 eV"}}, "failed": {"a barrier's change between two metals on one substrate": "an error of 0.44 eV, against a bar of 0.40 and 0.38 for predicting no change", "work of separation": "an error in a change of 1.04 J/m², against a bar of 0.45 and 0.54 for predicting no change"}}, "warnings": ["Nothing tests how far the two crystals would react in time, or whether this interface could be grown. Other faces, endings or oxygen contents can give very different values."], "caution": "Some of these results are doubtful; see the notes after them.", "substrate": {"formula": "Si2CN4", "space_group": "Aea2", "lattice_lengths_A": [5.447, 13.937, 4.835], "face": "(100)", "cells_in_the_ending": 1, "outer_planes_before_relaxing": "SiN, CN₂ at 0.7 Å, SiN at 1.3 Å, SiN at 2.8 Å", "on_the_relaxed_bare_face": "each element's outermost atom lies at a depth of 0.0 Å for N, 0.4 Å for C and 0.5 Å for Si", "hse06_gap_eV": 5.77, "r2scan_rvv10_gap_without_spin_orbit_coupling_eV": 4.9, "spin_orbit_coupling_included": false, "bare_ionisation_energy_eV": 7.69, "bare_electron_affinity_eV": 1.92}, "film": {"formula": "TaC", "space_group": "Fm-3m", "lattice_lengths_A": [4.455, 4.455, 4.455], "face": "(100)", "cells_in_the_ending": 1, "outer_planes_before_relaxing": "TaC, TaC at 2.2 Å", "on_the_relaxed_bare_face": "each element's outermost atom lies at a depth of 0.0 Å for C and 0.2 Å for Ta", "note": "The lattice lengths are the unstrained crystal's, and the bare levels the strained film's.", "bare_work_function_eV": 3.68}, "fit": "10 cells of TaC(100) on 3 of Si₂CN₄(100), with [021] along [01-3], in 101.1 Å² and 267 atoms; the film is strained by +3.0% and −1.1% in the plane and +0.0% along its normal", "values": {"electron_barrier_eV": 2.76, "hole_barrier_eV": 3.01, "work_of_separation_J_per_m2": 1.35, "shortest_distance_across_A": 1.88, "interface_dipole_eV": -1.0}, "standard_errors": {}, "definitions": {"electron_barrier_eV": "The substrate's conduction edge less the Fermi level.", "hole_barrier_eV": "The Fermi level less the substrate's valence edge.", "work_of_separation_J_per_m2": "The energy to part the interface into two relaxed slabs, with the film still strained.", "shortest_distance_across_A": "The shortest distance between an atom of the substrate and one of the film.", "interface_dipole_eV": "How far joining raises the film's levels against the substrate's, from where a common vacuum level puts them."}, "search": ["the learned potential PET-MAD, with D3's dispersion, relaxed 32 placings, and has a work of separation of 1.35 J/m² for this one", "Si₂CN₄ ends, before relaxing and in one cell of its face, in SiN, CN₂ at 0.7 Å, SiN at 1.3 Å, SiN at 2.8 Å", "TaC ends, before relaxing and in one cell of its face, in TaC, TaC at 2.2 Å"], "other_endings": [], "bonding": "shortest distance across 1.88 Å (C–Si, the film's atom first); contacts within 1.17 times their covalent radii and 0.7 Å of both atoms' shortest: C–Si 2.0 per nm² at 1.88–1.91 Å, Ta–N 6.9 per nm² at 2.13–2.47 Å, Ta–Si 1.0 per nm² at 2.53 Å, Ta–C 2.0 per nm² at 2.80–2.84 Å", "structure": {"cell_A": [[7.253, 6.968, 0.0], [-7.253, 6.968, 0.0], [0.0, 0.0, 44.8]], "symbols": "N Si N C N Si N N Si N C N Si N N Si N C N Si N N Si N C N Si N N Si N C N Si N N Si N C N Si N N Si N C N Si N N Si N C N Si N N Si N C N Si N N Si N C N Si N N Si N C N Si N N Si N C N Si N N Si N C N Si N N Si N C N Si N N Si N C N Si N N Si N C N Si N N Si N C N Si N N Si N C N Si N N Si N C N Si N N Si N C N Si N N Si N C N Si N Ta C Ta C Ta C Ta C Ta C Ta C Ta C Ta C Ta C Ta C Ta C Ta C Ta C Ta C Ta C Ta C Ta C Ta C Ta C Ta C Ta C Ta C Ta C Ta C Ta C Ta C Ta C Ta C Ta C Ta C Ta C Ta C Ta C Ta C Ta C Ta C Ta C Ta C Ta C Ta C Ta C Ta C Ta C Ta C Ta C Ta C Ta C Ta C Ta C Ta C Ta C Ta C Ta C Ta C Ta C Ta C Ta C Ta C Ta C Ta C", "substrate_atoms": 147, "positions_from_the_learned_potential_A": [[1.68, 9.65, 6.99], [0.19, 9.3, 7.48], [-0.53, 7.8, 7.41], [-0.29, 6.6, 7.44], [-4.99, 5.42, 7.48], [2.4, 10.76, 8.0], [-0.75, 10.46, 8.28], [1.68, 10.71, 9.62], [0.0, 11.07, 9.74], [-0.27, 12.73, 9.92], [2.2, 6.93, 10.22], [2.19, 8.1, 10.51], [2.42, 9.76, 10.85], [-0.75, 10.16, 11.01], [1.68, 10.14, 12.36], [0.01, 9.78, 12.51], [-0.27, 8.16, 12.9], [-0.24, 6.97, 13.04], [-5.11, 5.77, 13.18], [2.42, 11.12, 13.56], [-0.74, 10.77, 13.72], [1.68, 10.77, 15.08], [0.01, 11.12, 15.24], [-0.27, 12.74, 15.62], [2.18, 6.97, 15.76], [2.14, 8.16, 15.9], [2.42, 9.78, 16.29], [-0.74, 10.14, 16.44], [1.68, 10.14, 17.8], [0.01, 9.78, 17.96], [-0.27, 8.16, 18.34], [-0.24, 6.97, 18.48], [-5.11, 5.77, 18.63], [2.42, 11.12, 19.01], [-0.74, 10.77, 19.16], [1.7, 10.74, 20.56], [0.01, 11.08, 20.69], [-0.29, 12.69, 21.19], [2.27, 6.9, 21.25], [2.36, 8.1, 21.33], [2.46, 9.73, 21.74], [-0.7, 9.93, 21.79], [1.66, 9.97, 23.28], [0.03, 9.41, 23.26], [0.03, 7.65, 23.35], [0.38, 6.62, 23.86], [1.29, 12.66, 24.31], [2.11, 11.1, 24.52], [-0.81, 10.13, 24.53], [-3.15, 9.65, 6.99], [-4.64, 9.3, 7.48], [-5.37, 7.8, 7.41], [-5.12, 6.6, 7.44], [4.68, 5.42, 7.48], [-2.44, 10.76, 8.0], [1.66, 3.5, 8.28], [-3.16, 10.71, 9.62], [2.42, 4.1, 9.74], [2.15, 5.76, 9.92], [-2.63, 6.93, 10.22], [-2.65, 8.1, 10.51], [-2.41, 9.76, 10.85], [1.67, 3.19, 11.01], [-3.15, 10.14, 12.36], [2.42, 2.82, 12.51], [-5.11, 8.16, 12.9], [-5.08, 6.97, 13.04], [4.56, 5.77, 13.18], [-2.41, 11.12, 13.56], [1.68, 3.8, 13.72], [-3.15, 10.77, 15.08], [2.42, 4.15, 15.24], [2.14, 5.77, 15.62], [-2.66, 6.97, 15.76], [-2.69, 8.16, 15.9], [-2.41, 9.78, 16.29], [1.68, 3.17, 16.44], [-3.15, 10.14, 17.8], [2.42, 2.82, 17.96], [-5.11, 8.16, 18.34], [-5.08, 6.97, 18.48], [4.56, 5.77, 18.63], [-2.41, 11.12, 19.01], [1.68, 3.8, 19.16], [-3.15, 10.75, 20.55], [2.41, 4.1, 20.69], [2.13, 5.71, 21.19], [-2.57, 6.9, 20.96], [-2.56, 8.08, 20.75], [-2.36, 9.57, 21.54], [1.64, 3.0, 21.8], [-3.12, 9.45, 23.09], [-4.81, 9.15, 23.08], [-5.03, 7.42, 22.88], [-5.49, 6.59, 23.59], [4.12, 4.87, 24.49], [-2.49, 10.2, 24.52], [1.74, 2.64, 24.52], [-0.73, 2.68, 6.99], [-2.22, 2.33, 7.48], [4.3, 7.8, 7.41], [4.55, 6.6, 7.44], [-0.15, 5.42, 7.48], [-0.02, 3.79, 8.0], [-3.17, 3.5, 8.28], [-0.74, 3.74, 9.62], [-2.42, 4.1, 9.74], [-2.69, 5.76, 9.92], [7.04, 6.93, 10.22], [-0.23, 1.13, 10.51], [0.0, 2.79, 10.85], [-3.16, 3.19, 11.01], [-0.74, 3.17, 12.36], [-2.41, 2.82, 12.51], [4.56, 8.16, 12.9], [4.59, 6.97, 13.04], [-0.27, 5.77, 13.18], [0.01, 4.15, 13.56], [-3.15, 3.8, 13.72], [-0.74, 3.8, 15.08], [-2.41, 4.15, 15.24], [-2.69, 5.77, 15.62], [7.01, 6.97, 15.76], [-0.27, 1.2, 15.9], [0.01, 2.82, 16.29], [-3.15, 3.17, 16.44], [-0.74, 3.17, 17.8], [-2.41, 2.82, 17.96], [4.56, 8.16, 18.34], [4.59, 6.97, 18.48], [-0.27, 5.77, 18.63], [0.01, 4.15, 19.01], [-3.15, 3.8, 19.16], [-0.75, 3.74, 20.51], [-2.4, 4.13, 20.64], [-2.63, 5.71, 21.17], [6.92, 6.91, 21.36], [-0.44, 1.13, 21.57], [-0.07, 2.78, 21.75], [-3.13, 3.2, 21.92], [-0.74, 3.45, 23.27], [-2.42, 3.66, 23.38], [5.04, 7.14, 24.44], [4.62, 6.02, 24.4], [0.75, 5.6, 24.45], [0.44, 3.79, 24.6], [-3.42, 4.35, 24.48], [1.61, 4.0, 37.6], [3.78, 4.69, 37.81], [0.88, 6.09, 35.47], [1.6, 3.99, 35.54], [1.6, 4.0, 33.3], [-0.57, 3.3, 33.3], [0.86, 6.09, 31.08], [1.61, 4.0, 31.12], [1.61, 3.98, 28.93], [0.85, 6.09, 28.88], [0.83, 6.11, 26.75], [1.59, 4.05, 26.73], [-2.75, 9.57, 37.6], [-0.57, 10.27, 37.81], [3.78, 4.69, 35.47], [-2.75, 9.57, 35.54], [-2.75, 9.57, 33.3], [-4.93, 8.87, 33.3], [3.81, 4.7, 31.06], [-2.76, 9.57, 31.05], [-2.76, 9.62, 28.83], [3.8, 4.7, 28.86], [3.67, 4.77, 26.75], [-2.83, 9.59, 26.3], [0.15, 8.18, 37.6], [2.33, 8.87, 37.81], [-0.57, 10.27, 35.47], [0.15, 8.18, 35.54], [0.15, 8.18, 33.3], [-2.03, 7.48, 33.3], [-0.58, 10.26, 31.05], [0.15, 8.18, 31.11], [0.15, 8.2, 28.91], [-0.58, 10.26, 28.82], [-0.5, 10.24, 26.61], [0.16, 8.16, 26.61], [0.15, 1.21, 37.6], [-4.92, 8.87, 37.81], [-0.57, 3.3, 35.47], [0.15, 1.21, 35.54], [0.15, 1.21, 33.3], [5.23, 7.48, 33.3], [-0.57, 3.3, 31.1], [0.15, 1.21, 31.1], [0.19, 1.19, 28.88], [-0.54, 3.3, 28.92], [-0.64, 3.28, 26.84], [0.11, 1.2, 26.56], [-4.2, 6.78, 37.6], [-2.02, 7.48, 37.81], [-4.93, 8.87, 35.47], [-4.2, 6.78, 35.54], [-4.2, 6.78, 33.3], [0.88, 13.05, 33.3], [-4.94, 8.86, 31.05], [-4.2, 6.79, 31.08], [-4.25, 6.78, 28.85], [-4.91, 8.88, 28.78], [-5.01, 8.92, 26.55], [-4.18, 6.82, 26.54], [-1.3, 5.39, 37.6], [0.88, 6.09, 37.81], [-2.02, 7.48, 35.47], [-1.3, 5.39, 35.54], [-1.3, 5.39, 33.3], [-3.48, 4.69, 33.3], [-2.02, 7.49, 31.04], [-1.31, 5.39, 31.12], [-1.31, 5.38, 28.92], [-2.04, 7.5, 28.83], [-2.05, 7.47, 26.78], [-1.31, 5.42, 26.62], [-1.3, 12.36, 37.6], [0.88, 13.05, 37.81], [5.23, 7.48, 35.47], [-1.3, 12.36, 35.54], [-1.3, 12.36, 33.3], [3.78, 4.69, 33.3], [5.24, 7.48, 31.07], [-1.29, 12.36, 31.1], [-1.25, 12.35, 28.88], [5.22, 7.46, 28.84], [5.25, 7.49, 26.65], [-1.25, 12.35, 26.66], [1.61, 10.97, 37.6], [-3.47, 4.69, 37.81], [0.88, 13.05, 35.47], [1.6, 10.96, 35.54], [1.6, 10.96, 33.3], [-0.57, 10.27, 33.3], [0.89, 13.06, 31.03], [1.6, 10.97, 31.06], [1.58, 10.98, 28.85], [0.89, 13.05, 28.79], [-6.39, 6.14, 26.64], [1.64, 10.88, 26.33], [4.51, 9.57, 37.6], [-0.57, 3.3, 37.81], [-3.47, 4.69, 35.47], [4.5, 9.57, 35.54], [4.5, 9.57, 33.3], [2.33, 8.87, 33.3], [-3.48, 4.7, 31.05], [4.5, 9.57, 31.11], [4.53, 9.57, 28.93], [-3.5, 4.69, 28.83], [-3.33, 4.72, 26.67], [4.51, 9.54, 26.65], [3.06, 6.78, 37.6], [5.23, 7.48, 37.81], [2.33, 8.87, 35.47], [3.05, 6.78, 35.54], [3.05, 6.78, 33.3], [0.88, 6.09, 33.3], [2.33, 8.87, 31.06], [3.05, 6.78, 31.12], [3.03, 6.74, 28.94], [2.34, 8.88, 28.86], [2.36, 8.8, 26.83], [3.01, 6.79, 26.63]], "relaxed_positions_A": [[1.68, 9.65, 6.99], [0.19, 9.3, 7.48], [-0.53, 7.8, 7.41], [-0.29, 6.6, 7.44], [-4.99, 5.42, 7.48], [2.4, 10.76, 8.0], [-0.75, 10.46, 8.28], [1.68, 10.71, 9.62], [0.0, 11.07, 9.74], [-0.27, 12.73, 9.92], [2.2, 6.93, 10.22], [2.19, 8.1, 10.51], [2.42, 9.76, 10.85], [-0.75, 10.16, 11.01], [1.68, 10.14, 12.36], [0.01, 9.78, 12.51], [-0.27, 8.16, 12.9], [-0.24, 6.97, 13.04], [-5.11, 5.77, 13.18], [2.42, 11.12, 13.56], [-0.74, 10.77, 13.72], [1.68, 10.77, 15.08], [0.01, 11.12, 15.24], [-0.27, 12.74, 15.62], [2.18, 6.97, 15.76], [2.14, 8.16, 15.9], [2.42, 9.78, 16.29], [-0.74, 10.14, 16.44], [1.68, 10.14, 17.8], [0.01, 9.78, 17.96], [-0.27, 8.16, 18.34], [-0.24, 6.97, 18.48], [-5.11, 5.77, 18.63], [2.42, 11.12, 19.01], [-0.74, 10.77, 19.16], [1.7, 10.75, 20.55], [0.01, 11.08, 20.71], [-0.3, 12.7, 21.16], [2.26, 6.92, 21.22], [2.35, 8.12, 21.29], [2.46, 9.74, 21.76], [-0.7, 9.95, 21.8], [1.66, 9.97, 23.29], [0.02, 9.42, 23.29], [-0.01, 7.67, 23.36], [0.36, 6.63, 23.84], [1.26, 12.68, 24.28], [2.09, 11.13, 24.53], [-0.8, 10.18, 24.53], [-3.15, 9.65, 6.99], [-4.64, 9.3, 7.48], [-5.37, 7.8, 7.41], [-5.12, 6.6, 7.44], [4.68, 5.42, 7.48], [-2.44, 10.76, 8.0], [1.66, 3.5, 8.28], [-3.16, 10.71, 9.62], [2.42, 4.1, 9.74], [2.15, 5.76, 9.92], [-2.63, 6.93, 10.22], [-2.65, 8.1, 10.51], [-2.41, 9.76, 10.85], [1.67, 3.19, 11.01], [-3.15, 10.14, 12.36], [2.42, 2.82, 12.51], [-5.11, 8.16, 12.9], [-5.08, 6.97, 13.04], [4.56, 5.77, 13.18], [-2.41, 11.12, 13.56], [1.68, 3.8, 13.72], [-3.15, 10.77, 15.08], [2.42, 4.15, 15.24], [2.14, 5.77, 15.62], [-2.66, 6.97, 15.76], [-2.69, 8.16, 15.9], [-2.41, 9.78, 16.29], [1.68, 3.17, 16.44], [-3.15, 10.14, 17.8], [2.42, 2.82, 17.96], [-5.11, 8.16, 18.34], [-5.08, 6.97, 18.48], [4.56, 5.77, 18.63], [-2.41, 11.12, 19.01], [1.68, 3.8, 19.16], [-3.15, 10.76, 20.55], [2.41, 4.1, 20.7], [2.1, 5.72, 21.15], [-2.58, 6.92, 20.94], [-2.56, 8.11, 20.75], [-2.36, 9.59, 21.56], [1.64, 3.02, 21.81], [-3.12, 9.48, 23.1], [-4.81, 9.17, 23.1], [-5.05, 7.46, 22.88], [-5.51, 6.6, 23.57], [4.09, 4.9, 24.52], [-2.49, 10.24, 24.53], [1.73, 2.67, 24.53], [-0.73, 2.68, 6.99], [-2.22, 2.33, 7.48], [4.3, 7.8, 7.41], [4.55, 6.6, 7.44], [-0.15, 5.42, 7.48], [-0.02, 3.79, 8.0], [-3.17, 3.5, 8.28], [-0.74, 3.74, 9.62], [-2.42, 4.1, 9.74], [-2.69, 5.76, 9.92], [7.04, 6.93, 10.22], [-0.23, 1.13, 10.51], [0.0, 2.79, 10.85], [-3.16, 3.19, 11.01], [-0.74, 3.17, 12.36], [-2.41, 2.82, 12.51], [4.56, 8.16, 12.9], [4.59, 6.97, 13.04], [-0.27, 5.77, 13.18], [0.01, 4.15, 13.56], [-3.15, 3.8, 13.72], [-0.74, 3.8, 15.08], [-2.41, 4.15, 15.24], [-2.69, 5.77, 15.62], [7.01, 6.97, 15.76], [-0.27, 1.2, 15.9], [0.01, 2.82, 16.29], [-3.15, 3.17, 16.44], [-0.74, 3.17, 17.8], [-2.41, 2.82, 17.96], [4.56, 8.16, 18.34], [4.59, 6.97, 18.48], [-0.27, 5.77, 18.63], [0.01, 4.15, 19.01], [-3.15, 3.8, 19.16], [-0.75, 3.75, 20.5], [-2.4, 4.14, 20.65], [-2.65, 5.73, 21.13], [6.9, 6.92, 21.33], [-0.46, 1.14, 21.53], [-0.08, 2.79, 21.75], [-3.14, 3.23, 21.93], [-0.76, 3.44, 23.25], [-2.43, 3.64, 23.42], [5.0, 7.17, 24.43], [4.59, 6.05, 24.39], [0.74, 5.59, 24.4], [0.41, 3.79, 24.59], [-3.45, 4.37, 24.49], [1.59, 4.02, 37.61], [3.77, 4.71, 37.83], [0.86, 6.11, 35.49], [1.59, 4.02, 35.56], [1.59, 4.02, 33.32], [-0.59, 3.32, 33.32], [0.87, 6.12, 31.08], [1.59, 4.02, 31.13], [1.57, 3.99, 28.92], [0.85, 6.11, 28.89], [0.8, 6.11, 26.78], [1.6, 4.08, 26.75], [-2.76, 9.59, 37.61], [-0.58, 10.29, 37.83], [3.77, 4.71, 35.49], [-2.76, 9.59, 35.56], [-2.76, 9.59, 33.32], [-4.94, 8.9, 33.32], [3.79, 4.72, 31.08], [-2.76, 9.6, 31.08], [-2.78, 9.62, 28.87], [3.77, 4.72, 28.89], [3.67, 4.79, 26.76], [-2.82, 9.61, 26.3], [0.14, 8.2, 37.61], [2.32, 8.9, 37.83], [-0.59, 10.29, 35.49], [0.14, 8.2, 35.56], [0.14, 8.2, 33.32], [-2.04, 7.5, 33.32], [-0.6, 10.28, 31.06], [0.14, 8.2, 31.12], [0.14, 8.23, 28.91], [-0.59, 10.29, 28.85], [-0.52, 10.26, 26.65], [0.14, 8.18, 26.63], [0.14, 1.23, 37.61], [-4.93, 8.9, 37.83], [-0.59, 3.32, 35.49], [0.14, 1.23, 35.56], [0.14, 1.23, 33.32], [5.21, 7.5, 33.32], [-0.61, 3.31, 31.11], [0.14, 1.23, 31.12], [0.16, 1.21, 28.91], [-0.59, 3.32, 28.94], [-0.64, 3.31, 26.83], [0.11, 1.22, 26.59], [-4.21, 6.81, 37.61], [-2.03, 7.5, 37.83], [-4.94, 8.9, 35.49], [-4.21, 6.8, 35.56], [-4.21, 6.81, 33.32], [0.86, 13.08, 33.32], [-4.93, 8.89, 31.06], [-4.22, 6.81, 31.1], [-4.25, 6.81, 28.87], [-4.93, 8.9, 28.82], [-5.03, 8.93, 26.6], [-4.2, 6.83, 26.58], [-1.31, 5.41, 37.61], [0.87, 6.11, 37.83], [-2.04, 7.5, 35.49], [-1.31, 5.41, 35.56], [-1.31, 5.41, 33.32], [-3.49, 4.71, 33.32], [-2.05, 7.5, 31.05], [-1.31, 5.41, 31.14], [-1.32, 5.42, 28.93], [-2.06, 7.51, 28.85], [-2.05, 7.48, 26.78], [-1.33, 5.44, 26.65], [-1.31, 12.38, 37.61], [0.87, 13.08, 37.83], [5.22, 7.5, 35.49], [-1.31, 12.38, 35.56], [-1.31, 12.38, 33.32], [3.76, 4.71, 33.32], [5.21, 7.49, 31.08], [-1.31, 12.38, 31.11], [-1.25, 12.37, 28.87], [5.22, 7.49, 28.86], [5.27, 7.53, 26.67], [-1.27, 12.38, 26.71], [1.59, 10.99, 37.61], [-3.48, 4.71, 37.83], [0.86, 13.08, 35.49], [1.59, 10.98, 35.56], [1.59, 10.99, 33.32], [-0.59, 10.29, 33.32], [0.86, 13.07, 31.06], [1.59, 10.99, 31.09], [1.56, 10.99, 28.87], [0.87, 13.07, 28.83], [-6.39, 6.16, 26.67], [1.62, 10.92, 26.33], [4.49, 9.59, 37.61], [-0.58, 3.32, 37.83], [-3.49, 4.71, 35.49], [4.49, 9.59, 35.56], [4.49, 9.59, 33.32], [2.31, 8.9, 33.32], [-3.48, 4.73, 31.06], [4.49, 9.59, 31.13], [4.49, 9.58, 28.94], [-3.49, 4.71, 28.87], [-3.36, 4.72, 26.72], [4.5, 9.56, 26.66], [3.04, 6.81, 37.61], [5.22, 7.5, 37.83], [2.31, 8.9, 35.49], [3.04, 6.8, 35.56], [3.04, 6.81, 33.32], [0.86, 6.11, 33.32], [2.34, 8.9, 31.06], [3.03, 6.8, 31.14], [3.03, 6.77, 28.94], [2.32, 8.89, 28.87], [2.36, 8.82, 26.82], [3.01, 6.81, 26.67]], "largest_force_eV_per_A": 0.234}, "notes_on_the_results": {"known_limit": "Against measurements of liquid metals on crystals with a gap, this method's works of separation did worse than predicting no change. They are those of ideal, clean faces, and can be many times the measured ones, above all on diamond, SiC and nitrides. Our DFT code often warns that a k-mesh, which is shifted off Γ, lacks the crystal's symmetry. For 107 bulk crystals with that warning, the HSE06 gaps were within 0.1 eV of VASP's. Its effect on the slabs is untested. ", "warnings": ["The joined cell has rearranged, moving an atom of N in Si₂CN₄ by 1.3 Å, and another search could end elsewhere."]}, "run_times": ["structure search with the learned potential PET-MAD and D3 (267 atoms): 699 s on 16 vCPUs (AMD EPYC).", "r²SCAN+rVV10 potentials and edges of a bulk crystal in our DFT code (14 atoms): 5 s on 16 vCPUs (AMD EPYC).", "HSE06 band edges of a bulk crystal in our DFT code (14 atoms): 16 s on 16 vCPUs (AMD EPYC).", "r²SCAN+rVV10 relaxation of a slab in our DFT code, 3 runs (120 to 267 atoms): 62 to 1,275 s each on 16 vCPUs (AMD EPYC, Intel Xeon).", "r²SCAN+rVV10 single point of a slab in our DFT code (267 atoms): 296 s on 60 vCPUs (AMD EPYC).", "r²SCAN+rVV10 single point of a slab in our DFT code, 2 runs (120 to 147 atoms): 92 to 126 s each on 16 vCPUs (AMD EPYC, Intel Xeon)."]}